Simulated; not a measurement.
{"series": "Local modes of F_O–P_Si(0) across hosts", "what_changes": "the host", "about": "These values are gathered from the members' own records, and the series may have further members that aren't given here. A pair of members is compared in the methods that have both. The methods disagree on it if two put it in opposite orders, each by more than any stated margin, and it's otherwise too close to tell if one is within that margin. Signs are counted likewise. A percentage is null where the mean size is within the margin. Agreement between methods doesn't show that they're right.", "quantities": [{"quantity": "the harmonic wavenumber of the highest local vibrational mode of the defect's light atoms and their neighbours, in cm⁻¹", "methods_and_checks": ["Plane-wave PAW DFT in VASP, by finite displacements, in cells of 64 to 224 sites. Each method relaxes the defect itself, on one fixed lattice. A mode counts as local only outside the host's phonon bands, so a defect with none may still vibrate faster than one whose mode lies in a gap between them. Another method's value is for the mode that is highest in r²SCAN, though it may not be that method's own highest. It's r²SCAN's value times their ratio, which may be from a smaller cell or fewer k-points. A small v is a vacancy. For modes of heavier atoms, r²SCAN passed a check against 45 measured lines in semiconductors, with none in an oxide. It found no mode for one. Its harmonic values of the rest were 2.0% off on average and 9% at worst, and its changes between defects in one host were 8% off, with the right sign in 269 of the 270 that were over 3%. HSE06 was about 2% off, and PBEsol and RPBE 3 to 4% too low."], "members": [{"member": "orthorhombic Si₂N₂O", "note": "In r²SCAN no such mode was found."}, {"member": "zircon, ZrSiO₄", "note": "In r²SCAN it lies in the gap between the host's phonon bands, from 676 to 869 cm⁻¹. It's mostly a motion of the atoms about the light ones.", "r²SCAN": 832.0, "HSE06": 830.0, "PBEsol": 815.0, "RPBE": 825.0}, {"member": "α-quartz SiO₂", "note": "In r²SCAN it lies in the gap between the host's phonon bands, from 861 to 1062 cm⁻¹. It's mostly a motion of the atoms about the light ones.", "r²SCAN": 960.0, "HSE06": 976.0, "PBEsol": 938.0, "RPBE": 922.0}], "agreement": {"margin": 10.0, "all methods": {"on_each_member's_sign": {"agree": 2, "disagree": 0}, "on_each_pair's_order": {"agree": 1, "disagree": 0}}, "HSE06 against r²SCAN": {"on_each_member's_sign": {"agree": 2, "disagree": 0}, "on_each_pair's_order": {"agree": 1, "disagree": 0}, "mean_difference": 7.0, "mean_absolute_difference_as_percent_of_the_mean_size": 1.0, "mean_absolute_difference_in_changes_between_members_as_percent_of_their_mean_size": 14.1}, "PBEsol against r²SCAN": {"on_each_member's_sign": {"agree": 2, "disagree": 0}, "on_each_pair's_order": {"agree": 1, "disagree": 0}, "mean_difference": -19.5, "mean_absolute_difference_as_percent_of_the_mean_size": 2.2, "mean_absolute_difference_in_changes_between_members_as_percent_of_their_mean_size": 3.9}, "RPBE against r²SCAN": {"on_each_member's_sign": {"agree": 2, "disagree": 0}, "on_each_pair's_order": {"agree": 1, "disagree": 0}, "mean_difference": -22.5, "mean_absolute_difference_as_percent_of_the_mean_size": 2.5, "mean_absolute_difference_in_changes_between_members_as_percent_of_their_mean_size": 24.2}}}]}